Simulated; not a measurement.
{"subject": "Segregation of Y to the Σ7 (21-30)[0001] symmetric tilt boundary of Ru (hcp)", "series": ["Guests at the Σ7 (21-30)[0001] symmetric tilt boundary of Ru (hcp), in which the guest changes", "Y at the grain boundaries of Ru (hcp), in which the boundary changes", "Y at the Σ7 (21-30)[0001] symmetric tilt boundary of hcp metals, in which the host changes"], "method": "Plane-wave PAW r²SCAN, at a cutoff of 450 eV, with no spin–orbit coupling, zero-point energy or entropy. The periodic cell has 108 sites and one guest for every 0.61 nm² of the boundary, 8.3 Å from its images. Its size is fixed, and its second boundary, whose atoms are held, is 12.2 Å away. The learned potential PET-MAD proposed forms at the boundary from 31 starts. r²SCAN relaxed 6 of those forms, mostly the likeliest to be lowest. The perfect crystal, in a cell of 96 sites, was searched likewise. The starts had the guest both on sites and in holes, and an atom that it replaces goes to the perfect crystal. A guest beside a vacancy wasn't tried, and a large one may lie lower there. Relaxations ran to 0.015 eV/Å, looser than the program's default, on 6 k-points with a Gaussian smearing of 0.25 eV. Each energy is a single point on 39 k-points, at a smearing of 0.15 eV, with a search for lower electronic states, extrapolated to no smearing. In those the program solves a few k-points and interpolates to the rest, which isn't its default, and the search's trials take a coarser mesh. The other cells' meshes are about as dense. The other methods are such single points on r²SCAN's lowest structures, scaled to their own volume of Ru: PBEsol (360 eV, lengths × 0.9954) and RPBE (360 eV, lengths × 1.0116). Neighbours are an element's atoms up to 1.25 times as far as its nearest. A segregation energy is a form's energy less that of the guest's lowest form in the perfect crystal, so a negative one means that the boundary binds it. Whether the guest would dissolve or precipitate isn't tested.", "known_errors": "In our tests on 14 cases in metals, twice the area moved the lowest segregation energy by 0.04 eV on average (6% of the mean size, and at most 0.20 eV), and the change in the work of separation by 0.05 eV on average (5% of the mean size, and at most 0.39 eV). Harder searches on other potentials found a form over 0.05 eV lower, in the bulk or at the boundary, in none of 40 random cases, and on the faces in 1 of 40.", "lab_check": "This sort missed its lab check, of segregation energies in metals. Differences between guests' enthalpies in one metal were off by 0.43 eV, or 139% of their measured size. The median of three of our higher-energy boundaries stood for a polycrystal. Ours is the lowest site's energy at 0 K, while a measurement is made hot, and averages over many sites.", "clean_boundary": {"method": "r²SCAN", "crystal": "hcp", "sigma": 7, "disorientation_deg": 21.79, "energy_J_m2": 1.841, "excess_volume_A": 0.29, "work_of_separation_J_m2": 5.22, "roomiest_hole_radius_A": 2.02, "roomiest_hole_radius_in_the_bulk_A": 1.89, "repeat_in_coincidence_cells": 1, "found_by": "A search of 1,330 trials on interatomic potentials, ranked by the learned PET-MAD, varied the grains' slide, the boundary's number of atoms and its repeat, at the crystal's composition. r²SCAN relaxed the lowest candidates, and this is the lowest of those that ended soundly, or the simplest that ties with it."}, "in_the_perfect_crystal": [{"form": "in place of Ru", "r²SCAN": {"site_without_the_guest": {"neighbours": "12 Ru at a mean 2.67 Å", "Voronoi_volume_A3": 13.5}, "guest_to_neighbours_A": {"Ru": [2.75, 2.75, 2.75, 2.75, 2.75, 2.75, 2.79, 2.79, 2.79, 2.79, 2.79, 2.79]}, "guest_Voronoi_volume_A3": 15.0, "largest_move_of_the_host_A": 0.11, "guest_Bader_charge_e": 1.47}}], "at_the_boundary": [{"form": "in place of Ru, 1.0 Å from the plane (the roomiest site)", "such_places_per_nm2": 3.28, "r²SCAN": {"site_without_the_guest": {"neighbours": "13 Ru at a mean 2.87 Å", "Voronoi_volume_A3": 16.5}, "guest_off_that_site_A": 0.38, "guest_to_neighbours_A": {"Ru": [2.8, 2.82, 2.82, 2.94, 2.94, 2.96, 2.96, 3.02, 3.02, 3.05, 3.05, 3.3, 3.37, 3.4, 3.44, 3.44, 3.49]}, "guest_Voronoi_volume_A3": 18.3, "largest_move_of_the_host_A": 0.26, "guest_Bader_charge_e": 1.63, "segregation_energy_eV": -3.28}}, {"form": "on a site of Ru, whose atom it has pushed into a hole, 1.0 Å from the plane", "such_places_per_nm2": 3.28, "r²SCAN": {"site_without_the_guest": {"neighbours": "13 Ru at a mean 2.87 Å", "Voronoi_volume_A3": 16.5}, "guest_off_that_site_A": 0.44, "guest_to_neighbours_A": {"Ru": [2.83, 2.87, 2.89, 2.98, 2.98, 2.98, 2.98, 3.04, 3.04, 3.05, 3.05, 3.14, 3.14, 3.44, 3.46, 3.47, 3.47, 3.52]}, "guest_Voronoi_volume_A3": 18.6, "largest_move_of_the_host_but_for_the_pushed_atom_A": 1.22, "guest_Bader_charge_e": 1.66, "segregation_energy_eV": -2.46}}, {"form": "in place of Ru, 2.7 Å from the plane", "such_places_per_nm2": 3.28, "r²SCAN": {"site_without_the_guest": {"neighbours": "11 Ru at a mean 2.69 Å", "Voronoi_volume_A3": 14.5}, "guest_off_that_site_A": 0.53, "guest_to_neighbours_A": {"Ru": [2.74, 2.8, 2.87, 2.94, 2.94, 2.95, 2.95, 2.95, 2.95, 3.14, 3.14, 3.23, 3.27, 3.42]}, "guest_Voronoi_volume_A3": 18.2, "largest_move_of_the_host_A": 0.76, "guest_Bader_charge_e": 1.62, "segregation_energy_eV": -2.36}}, {"form": "in place of Ru, 1.1 Å from the plane", "such_places_per_nm2": 3.28, "r²SCAN": {"site_without_the_guest": {"neighbours": "9 Ru at a mean 2.69 Å", "Voronoi_volume_A3": 15.2}, "guest_off_that_site_A": 0.31, "guest_to_neighbours_A": {"Ru": [2.55, 2.76, 2.76, 2.79, 2.97, 2.97, 2.98, 2.99, 2.99, 3.09, 3.15, 3.18]}, "guest_Voronoi_volume_A3": 17.5, "largest_move_of_the_host_A": 0.27, "guest_Bader_charge_e": 1.52, "segregation_energy_eV": -1.85}}, {"form": "in place of Ru, 2.3 Å from the plane", "such_places_per_nm2": 3.28, "r²SCAN": {"site_without_the_guest": {"neighbours": "11 Ru at a mean 2.68 Å", "Voronoi_volume_A3": 14.2}, "guest_off_that_site_A": 0.45, "guest_to_neighbours_A": {"Ru": [2.55, 2.76, 2.77, 2.77, 2.97, 2.97, 3.0, 3.0, 3.01, 3.07, 3.13]}, "guest_Voronoi_volume_A3": 17.5, "largest_move_of_the_host_A": 0.88, "guest_Bader_charge_e": 1.53, "segregation_energy_eV": -1.73}}, {"form": "in place of Ru, 1.8 Å from the plane (the tightest site)", "such_places_per_nm2": 3.28, "r²SCAN": {"site_without_the_guest": {"neighbours": "11 Ru at a mean 2.64 Å", "Voronoi_volume_A3": 13.3}, "guest_off_that_site_A": 0.31, "guest_to_neighbours_A": {"Ru": [2.48, 2.52, 2.64, 2.77, 2.77, 2.83, 2.83, 2.92, 2.96, 2.97, 3.07]}, "guest_Voronoi_volume_A3": 15.6, "largest_move_of_the_host_A": 0.42, "guest_Bader_charge_e": 1.43, "segregation_energy_eV": -0.55}}], "lowest_form": {"segregation_energy_eV": {"r²SCAN": -3.28, "PBEsol": -3.31, "RPBE": -3.1}, "agreement": "The methods agree on the sign. In r²SCAN, PBEsol and RPBE the boundary binds the guest. They span 0.21 eV, or 6% of the largest."}, "cohesion": {"method": "The cell is parted at the weakest cut that was found for the clean boundary (others may be as weak) by 13 Å of vacuum, with a dipole correction, and relaxed. The change in the work of separation is the guest's energy on the faces less that in its lowest form at the boundary (Rice and Wang's measure), so a positive one strengthens it and a negative one embrittles it. This is ideal brittle parting, with no plasticity, and it matters only as far as the guest gathers there. r²SCAN relaxed 4 of the potential's forms on the faces. Some places that would also draw an added Ru atom out of the perfect crystal aren't counted for an added guest.", "lab_check": "This sort passed its lab check, of the sign of a guest's effect on cohesion in metals. Most of those measurements are loose, and the size of the change is unchecked.", "doubts": ["Some of these results are doubtful; see the notes after them."], "with_the_guest_in_its_lowest_form_on_or_just_under_either_face": {"form": "in place of Ru, in the outermost plane of a face", "r²SCAN": {"site_without_the_guest": {"neighbours": "7 Ru at a mean 2.66 Å"}, "guest_off_that_site_A": 0.56, "guest_to_neighbours_A": {"Ru": [2.9, 2.9, 2.91, 2.91, 2.98, 2.98, 3.15]}, "largest_move_of_the_host_A": 0.13, "guest_Bader_charge_e": 1.6, "change_in_work_function_eV": -0.63, "segregation_energy_eV": -4.14}, "change_in_work_of_separation_eV_per_guest": {"r²SCAN": -0.85, "PBEsol": -1.07, "RPBE": -0.77}, "at_this_coverage": {"r²SCAN": {"J_m2": -0.22, "percent_of_the_clean_work": -4.3}}, "agreement": "The methods agree on the sign. In r²SCAN, PBEsol and RPBE it lowers the work of separation of the boundary. They span 0.30 eV, or 28% of the largest."}, "with_the_guest_left_where_that_cut_finds_it": {"form": "in place of Ru, in the outermost plane of a face", "r²SCAN": {"site_without_the_guest": {"neighbours": "8 Ru at a mean 2.63 Å"}, "guest_off_that_site_A": 0.9, "guest_to_neighbours_A": {"Ru": [2.81, 2.92, 2.96, 2.96, 3.02, 3.02, 3.43, 3.45, 3.47, 3.47]}, "largest_move_of_the_host_A": 0.09, "guest_Bader_charge_e": 1.64, "change_in_work_function_eV": -0.57, "segregation_energy_eV": -3.8}, "change_in_work_of_separation_eV_per_guest": {"r²SCAN": -0.52, "PBEsol": -0.73, "RPBE": -0.46}, "at_this_coverage": {"r²SCAN": {"J_m2": -0.14, "percent_of_the_clean_work": -2.6}}, "agreement": "The methods agree on the sign. In r²SCAN, PBEsol and RPBE it lowers the work of this parting, which isn't the easiest. They span 0.27 eV, or 37% of the largest."}, "notes_on_the_results": {"doubts": ["In r²SCAN, PBEsol and RPBE, on the faces, the cell without the guest is magnetic, which may be an artefact."]}}, "structure": {"about": "The lowest form at the boundary, relaxed in r²SCAN, in Å, from the guest outwards. The boundary is normal to z.", "cell": [[4.262, 7.154, 0.0], [-4.262, 7.154, 0.0], [0.0, 0.0, 24.483]], "atoms": "Y 0.00 0.00 0.00; Ru 0.00 -2.80 -0.08; Ru 0.00 2.35 1.55; Ru 0.00 2.28 -1.67; Ru 2.19 0.78 1.79; Ru -2.19 0.78 1.79; Ru 2.20 0.66 -1.86; Ru -2.20 0.66 -1.86; Ru -2.18 -1.75 1.14; Ru 2.18 -1.75 1.14; Ru 2.19 -1.71 -1.27; Ru -2.19 -1.71 -1.27; Ru 0.00 0.25 3.29; Ru 0.00 -2.27 2.49; Ru 0.00 0.18 -3.40; Ru -2.09 2.74 -0.06; Ru 2.09 2.74 -0.06; Ru 0.00 -2.34 -2.60; Ru 0.00 4.39 -0.09; Ru 2.13 -1.25 3.65; Ru -2.13 -1.25 3.65; Ru -2.12 -1.34 -3.80; Ru 2.12 -1.34 -3.80; Ru 2.15 3.33 2.69; Ru -2.15 3.33 2.69; Ru 2.16 3.26 -2.79; Ru -2.16 3.26 -2.79; Ru 0.00 2.82 4.15; Ru 0.00 -4.85 1.43; Ru 0.00 2.75 -4.26; Ru -2.13 1.28 4.42; Ru 2.13 1.28 4.42; Ru 2.13 1.22 -4.53; Ru -2.13 1.22 -4.53; Ru 0.00 -4.99 -1.49; Ru 0.00 -1.77 5.11; Ru 0.00 4.78 -2.67; Ru 0.00 4.86 2.52; Ru 0.00 -1.86 -5.24; Ru 0.00 0.77 5.89; Ru 0.00 -4.33 4.15; Ru 0.00 0.69 -6.01; Ru 0.00 -4.41 -4.25; Ru -2.13 -3.30 5.37; Ru 2.13 -3.30 5.37; Ru 2.13 -0.75 6.29; Ru -2.13 -0.75 6.29; Ru 2.13 -3.39 -5.48; Ru -2.13 -3.39 -5.48; Ru 2.13 -0.83 -6.40; Ru -2.13 -0.83 -6.40; Ru 0.00 6.96 0.39; Ru 0.00 5.39 5.12; Ru 0.00 5.30 -5.25; Ru -2.13 1.80 7.04; Ru 2.13 1.80 7.04; Ru 0.00 3.33 6.83; Ru 0.00 -6.90 3.26; Ru 0.00 3.24 -6.95; Ru -2.13 1.70 -7.18; Ru 2.13 1.70 -7.18; Ru 0.00 -6.99 -3.42; Ru 0.00 -3.83 6.82; Ru 0.00 -1.28 7.77; Ru 0.00 -3.92 -6.93; Ru 0.00 -1.35 -7.88; Ru 0.00 1.28 8.47; Ru 0.00 -6.38 5.90; Ru 0.00 1.18 -8.62; Ru 2.13 -2.80 8.04; Ru -2.13 -2.80 8.04; Ru 0.00 -6.46 -6.00; Ru 2.13 -2.89 -8.14; Ru -2.13 -2.89 -8.14; Ru 2.13 -0.23 8.92; Ru -2.13 -0.23 8.92; Ru 2.13 -0.34 -9.08; Ru -2.13 -0.34 -9.08; Ru 0.00 5.88 7.77; Ru 0.00 5.81 -7.88; Ru 0.00 -3.29 9.52; Ru 2.13 2.29 9.62; Ru -2.13 2.30 9.62; Ru 0.00 -3.40 -9.60; Ru 2.13 2.21 -9.78; Ru -2.13 2.21 -9.78; Ru 0.00 3.87 9.52; Ru 0.00 -5.87 8.47; Ru 0.00 3.76 -9.60; Ru 0.00 -5.97 -8.62; Ru 0.00 -0.74 10.53; Ru 0.00 -0.89 -10.56; Ru 0.00 1.62 10.98; Ru 2.13 -2.20 10.79; Ru -2.13 -2.20 10.79; Ru 0.00 1.65 -11.12; Ru -2.13 -2.37 -10.84; Ru 2.13 -2.37 -10.84; Ru 2.13 0.10 -11.90; Ru -2.13 0.10 -11.90; Ru 0.00 6.27 -10.57; Ru 0.00 -5.53 10.98; Ru 0.00 6.41 10.53; Ru 0.00 -5.50 -11.12; Ru 0.00 -2.88 12.19; Ru -2.13 2.68 12.15; Ru 2.13 2.68 12.15; Ru 0.00 4.28 12.19"}, "run_times": ["relaxations with the learned potential PET-MAD, which propose the guest's sites, 3 runs (96 to 108 atoms): 111 to 145 s each on 16 vCPUs (AMD EPYC, Intel Xeon).", "r²SCAN relaxation, 15 runs (96 to 109 atoms): 79 to 1,299 s each on 8 vCPUs (AMD EPYC, AMD EPYC 9755, Intel Xeon).", "r²SCAN single point, with a search for lower electronic states, in the DFT code, 2 runs (96 atoms): 659 to 1,333 s each on 8 vCPUs (AMD EPYC, Intel Xeon).", "PBEsol stresses of the perfect crystal, for its lattice, in the DFT code (2 atoms): 13 s on 16 vCPUs (AMD EPYC).", "PBEsol single point, with a search for lower electronic states, in the DFT code, 4 runs (96 to 108 atoms): 295 to 554 s each on 8 vCPUs (AMD EPYC, Intel Xeon).", "RPBE stresses of the perfect crystal, for its lattice, in the DFT code (2 atoms): 13 s on 16 vCPUs (AMD EPYC).", "RPBE single point, with a search for lower electronic states, in the DFT code, 4 runs (96 to 108 atoms): 255 to 599 s each on 8 vCPUs (AMD EPYC).", "r²SCAN single point, with a search for lower electronic states, in the DFT code, 2 runs (108 atoms): 38 to 113 s each on one H200.", "r²SCAN single point, with a search for lower electronic states, in the DFT code, 8 runs (108 to 109 atoms): 687 to 3,409 s each on 16 vCPUs (AMD EPYC, Intel Xeon).", "r²SCAN relaxation, in which at least one calculation stopped for want of memory: 272 s on 8 vCPUs (AMD EPYC).", "r²SCAN relaxation, 6 runs (108 atoms): 410 to 4,644 s each on 16 vCPUs (AMD EPYC, Intel Xeon).", "r²SCAN single point, with a search for lower electronic states, in the DFT code (108 atoms): 112 s on one H100.", "PBEsol single point, with a search for lower electronic states, in the DFT code, 2 runs (108 atoms): 55 s each on one H100.", "PBEsol single point, with a search for lower electronic states, in the DFT code (108 atoms): 59 s on one H200.", "RPBE single point, with a search for lower electronic states, in the DFT code, 2 runs (108 atoms): 51 to 60 s each on one H100.", "RPBE single point, with a search for lower electronic states, in the DFT code (108 atoms): 53 s on one H200."]}